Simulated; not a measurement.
{"property": "local vibrational modes of a defect", "host": "cubic BN", "formula": "BN", "defect": "O on a site of N paired with Si on a site of B", "symbol": "O_N–Si_B", "charge": "0", "space_group_of_the_host": "F-43m", "series": ["Local modes of O on a site of N paired with another defect, in cubic BN", "Local modes of O_N–Si_B in cubic BN, by charge", "Local modes of O_N–Si_B(0) across hosts"], "method": "Every value is calculated by DFT, and not measured, in the plane-wave PAW program VASP 6.6.1, and is in the meta-GGA r²SCAN unless it's under another method's name. The cell has 96 sites, on the lattice of r²SCAN in our DFT code, with one mean-value k-point, a cutoff of 500 eV and the PAW files B_GW, N_GW_new, O_GW_new and Si. Each run began with a rough one in PBEsol. The form and spin that it starts from were the lowest at this charge in HSE06, in a search of many sites, shapes and spins in our DFT code, on an earlier build, in which this charge is stable for some Fermi levels. That leaves out states whose carrier spreads into the host's bands. Such a search misses a lower form in about 4% of cases. r²SCAN relaxed that start, and moved each light atom (O#1 and Si#2) by ±0.02 Å along three axes. The other force constants began as the perfect supercell's in r²SCAN, with guessed springs for new bonds. Those that a local mode needs were then calculated, by further moves along it, until at least 95% of it lay along calculated moves. That analysis is by our own code. To compare methods, the screened hybrid HSE06 and the GGAs PBEsol and RPBE were each set to relax the defect in that cell, and to move one light atom there along its stiffest axis. All keep that one lattice. Each method's own would change its values. There is no dispersion term, spin–orbit coupling, temperature or zero-point expansion of the lattice.", "lab_check": "For modes of heavier atoms, r²SCAN passed a check against 45 measured lines in semiconductors, with none in an oxide. It found no mode for one. Its harmonic values of the rest were 2.0% off on average and 9% at worst, and its changes between defects in one host were 8% off, with the right sign in 269 of the 270 that were over 3%. HSE06 was about 2% off, and PBEsol and RPBE 3 to 4% too low. Over both H and heavier atoms, 45 isotope shifts were 4.6% off. Most of the measured lines were read in abstracts, reviews and tables, and no mode in a gap of the host's bands was among them.", "known_error": "In 95 defects in oxides, nitrides and other crystals with wide gaps, a cell of about twice this size changed local modes by 0.5% on average and 2.6% at most, but for one that relaxed otherwise. A 2×2×2 k-mesh changed those of about 120 defects by 0.2% on average and 3% at most. Harder PAW files at 950 eV changed 115 defects' modes by 0.5% on average and 7% at most. Moving every atom changed three defects' by at most 0.2%. A mode near a band's edge can count as local in one cell and not in another, and one can be missed if it's weakly localised, above all in a gap, or if it lies mostly on a displaced neighbour. Under 1,000 cm⁻¹ HSE06's values, which come from its forces, are now and then rough. ", "definitions": "A local mode here lies outside the perfect crystal's phonon bands (over 1% above their top, or in a gap and 2.5% clear of them), and has at least 30% of its kinetic energy on the light atoms and their neighbours. The defect's other atoms may have modes of their own, which are given apart, and only where they were calculated and lie over 2% above the bands. The point group is that of the atoms within about 3 Å of the defect, to 0.05 Å. Modes that it makes degenerate are given as one, at their mean, since the cell's shape and its k-points can split them, and can lower the point group too. Wavenumbers are harmonic unless they're called anharmonic, and are for each element's commonest isotope. Whether a mode shows in infrared absorption or Raman scattering isn't calculated. A light atom's force constants and own wavenumbers are with every other atom held, along its three principal axes, and aren't lines of a spectrum. Its quartiles are those of the wavenumbers among which its kinetic energy along that axis is shared once all atoms move. Inside the host's bands these are rough, since they rest mostly on the perfect crystal's force constants, and are no sharp lines. A small v is a vacancy.", "structure_in_r²SCAN": {"shape": "One O lies 0.58 Å from a 4-fold site of N, with 2 B at 1.43 to 1.44 Å and 1 Si at 1.68 Å. One Si lies 0.40 Å from a 4-fold site of B, with 1 O at 1.68 Å, 3 N at 1.73 to 1.90 Å and 1 B at 2.05 Å. Those two atoms are 1.68 Å apart.", "point_group": "Cs", "atoms_Å": {"O#1": "0.000 0.000 0.000", "Si#2": "0.520 1.499 -0.551", "B#3": "0.859 -0.531 1.011", "B#4": "-1.025 -0.518 -0.867", "N#5": "1.774 2.448 0.163", "N#6": "-0.184 2.455 -1.804", "N#7": "1.686 0.541 -1.710", "B#8": "-0.920 1.756 0.886"}, "largest_force_left_eV/Å": 0.004}, "electrons_in_r²SCAN": {"net_spin_μB": 0, "least_gap_within_one_spin_at_the_k_point_eV": 3.26, "energies_of_other_net_spins_above_it_unrelaxed_eV": {"2 μB": 3.37}}, "top_of_the_host's_phonon_bands_in_r²SCAN": "1312 cm⁻¹, from the force constants of a perfect cell of 216 sites. Those lack the long-range field of the longest longitudinal optical waves, which may lie higher, or in a gap. Without that field a gap among the optical bands can also close, and a mode in it then isn't listed.", "local_modes": "In r²SCAN none was found about O#1 and Si#2, whose motion is shared among the host's own modes, or only weakly localised.", "light_atoms_in_r²SCAN": [{"atom": "O#1", "neighbours_Å": {"B#3": 1.429, "B#4": 1.439, "Si#2": 1.679}, "principal_axes": [{"axis": "0.53 -0.50 0.69", "force_constant_eV/Å²": 43.5, "own_wavenumber_cm⁻¹": 860, "quartiles_cm⁻¹": [510, 880, 1050]}, {"axis": "-0.50 -0.84 -0.22", "force_constant_eV/Å²": 40.5, "own_wavenumber_cm⁻¹": 830, "quartiles_cm⁻¹": [570, 870, 1000]}, {"axis": "-0.68 0.23 0.69", "force_constant_eV/Å²": 17.0, "own_wavenumber_cm⁻¹": 538, "quartiles_cm⁻¹": [390, 480, 550]}]}, {"atom": "Si#2", "neighbours_Å": {"O#1": 1.679, "N#6": 1.727, "N#5": 1.727, "N#7": 1.903, "B#8": 2.051}, "principal_axes": [{"axis": "0.18 0.94 -0.30", "force_constant_eV/Å²": 46.0, "own_wavenumber_cm⁻¹": 669, "quartiles_cm⁻¹": [370, 550, 860]}, {"axis": "0.72 0.08 0.69", "force_constant_eV/Å²": 42.9, "own_wavenumber_cm⁻¹": 646, "quartiles_cm⁻¹": [360, 510, 780]}, {"axis": "0.67 -0.34 -0.66", "force_constant_eV/Å²": 25.6, "own_wavenumber_cm⁻¹": 499, "quartiles_cm⁻¹": [360, 410, 520]}]}], "own_wavenumber_of_O#1_along_its_stiffest_axis": {"by_method_cm⁻¹": {"r²SCAN": 860, "HSE06": 872, "PBEsol": 854, "RPBE": 853}, "methods'_range_as_%_of_their_mean": 2.2}, "bonds_by_method_Å": {"mean from O#1 to B#3 and B#4": {"r²SCAN": 1.434, "HSE06": 1.432, "PBEsol": 1.436, "RPBE": 1.439}, "Si#2–O#1": {"r²SCAN": 1.679, "HSE06": 1.68, "PBEsol": 1.693, "RPBE": 1.69}}, "host_crystal": {"primitive_cell_Å": ["1.8049 -1.8049 0.0000", "-1.8049 0.0000 -1.8049", "1.8049 1.8049 0.0000"], "supercell_matrices": {"96 sites": [[2, -2, 0], [4, 3, 3], [-2, 1, 3]]}}, "run_times": ["r²SCAN relaxation, force constants and local modes, in VASP, in the small cell (96 atoms): 1,120 s on 16 vCPUs (Intel Xeon).", "HSE06 relaxation and displacements, in VASP, in the small cell (96 atoms): 1,039 s on 16 vCPUs (AMD EPYC).", "PBEsol relaxation and displacements, in VASP, in the small cell (96 atoms): 130 s on 16 vCPUs (AMD EPYC).", "RPBE relaxation and displacements, in VASP, in the small cell (96 atoms): 156 s on 16 vCPUs (Intel Xeon).", "r²SCAN single point at another spin, in VASP, in the small cell (96 atoms): 67 s on 16 vCPUs (AMD EPYC)."]}